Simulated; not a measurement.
{"property": "segregation of a dopant, solute or vacancy to a planar fault", "host": "Pt", "host_structure": "fcc", "fault": "top of the slip by 1/6[1 1 -2] on (1 1 1)", "guest": "Cr on a site of Pt", "series": ["Guests on sites of Pt at the top of the slip by 1/6[1 1 -2] on (1 1 1) in fcc Pt"], "definition": "A segregation energy is that of the cell with the guest at a site, less that with it at the reference, 10.3 Å from the fault's middle. A negative one means that the fault binds the guest. The crystal has slipped by 0.88 of the vector, where its energy is highest, so a negative one lowers the barrier to slip.", "method": "r²SCAN, with plane waves and PAW, in a fixed periodic cell of 120 sites, in which the faults lie 23 Å apart and the guest 9.7 Å from its images. The learned potential PET-MAD, which knows no charge, relaxed 15 starts, with the guest or its neighbours pushed off each site. r²SCAN relaxed every atom, from each ideal site, keeping each start's symmetry, with each atomic plane's centre held sideways. The plane waves faded out smoothly about a cutoff of 570 eV, with Gaussian smearing of 0.2 eV, and energies are taken to zero width. It was relaxed on 4×4×1 k-points, and its energy is on 7×7×2. The DFT code's search for lower electronic states ran on each final structure, on the coarser mesh, and included magnetic ones. PBEsol and RPBE repeated the main sites as single points on r²SCAN's structures, at 390 and 390 eV. The structures were scaled by 0.994 for PBEsol and 1.013 for RPBE, which brings the pure host to that functional's own volume. There is no spin–orbit coupling, and no vibration or temperature. Neighbours are listed out to 3.40 Å, or to 1.22 times the nearest one's distance if that is more.", "known_errors": "These segregation energies haven't been checked against measurements. Wider or longer cells, or denser k-meshes, moved the energies of ten substitutional solutes in nonmagnetic elemental metals by 0.005 eV (5%) on average, and at most by 0.02. Larger cells weren't tried in compounds. A search with three times the starts and no symmetry changed one of 13 cases drawn at random, none of them an interstitial, by over 0.01 eV. That was Ni in TiN, by 0.06, which can leave its site in several directions. A metal's expansion is an estimate, corrected by the finer mesh's stress and a guessed stiffness, and can differ by 0.05 Å from its relaxed structure's.", "doubts": ["Some of these results are doubtful; see the notes after them."], "segregation_energy_on_the_site_nearest_the_fault's_middle_eV": {"r2SCAN": 0.055, "PBEsol": 0.063, "RPBE": 0.053}, "agreement": "The methods agree on the sign. They span 0.01, or 18% of their mean size.", "lowest_site_near_the_fault": {"height_ang": -3.47, "segregation_energy_eV": {"r2SCAN": -0.035, "PBEsol": -0.024, "RPBE": -0.027}}, "sites": [{"height_ang": -1.17, "segregation_energy_eV": {"r2SCAN": 0.055, "PBEsol": 0.063, "RPBE": 0.053}, "r2SCAN": {"without_the_guest": {"neighbours_ang": "8 Pt at 2.787, 3 Pt at 2.806, 1 Pt at 2.950", "bader_charge_e": -0.01}, "neighbours_ang": "2 Pt at 2.740, 4 Pt at 2.746, 2 Pt at 2.752, 3 Pt at 2.779, 1 Pt at 2.912", "move_off_the_site_ang": 0.02, "bader_charge_e": 1.2, "moment_muB": 3.03, "segregation_on_the_coarser_mesh_eV": 0.046}}, {"height_ang": -3.47, "segregation_energy_eV": {"r2SCAN": -0.035, "PBEsol": -0.024, "RPBE": -0.027}, "r2SCAN": {"without_the_guest": {"neighbours_ang": "3 Pt at 2.782, 6 Pt at 2.787, 3 Pt at 2.806", "bader_charge_e": 0.01}, "neighbours_ang": "3 Pt at 2.748, 5 Pt at 2.754, 4 Pt at 2.758", "move_off_the_site_ang": 0.03, "bader_charge_e": 1.22, "moment_muB": 2.96, "segregation_on_the_coarser_mesh_eV": -0.04}}, {"height_ang": -5.74, "segregation_energy_eV": {"r2SCAN": -0.034}, "r2SCAN": {"without_the_guest": {"neighbours_ang": "6 Pt at 2.784, 6 Pt at 2.787", "bader_charge_e": 0.0}, "neighbours_ang": "3 Pt at 2.733, 3 Pt at 2.743, 6 Pt at 2.754", "move_off_the_site_ang": 0.0, "bader_charge_e": 1.22, "moment_muB": 2.93, "segregation_on_the_coarser_mesh_eV": -0.044}}, {"height_ang": -8.01, "segregation_energy_eV": {"r2SCAN": -0.012}, "r2SCAN": {"without_the_guest": {"neighbours_ang": "12 Pt at 2.786", "bader_charge_e": 0.0}, "neighbours_ang": "6 Pt at 2.740, 6 Pt at 2.754", "move_off_the_site_ang": 0.0, "bader_charge_e": 1.22, "moment_muB": 2.94, "segregation_on_the_coarser_mesh_eV": -0.019}}, {"height_ang": -10.29, "role": "the reference", "stands_at_eV": 0.0, "r2SCAN": {"without_the_guest": {"neighbours_ang": "12 Pt at 2.787", "bader_charge_e": 0.0}, "neighbours_ang": "6 Pt at 2.743, 6 Pt at 2.754", "move_off_the_site_ang": 0.0, "bader_charge_e": 1.22, "moment_muB": 2.95}}], "change_in_the_fault's_energy_for_each_percent_of_those_sites_mJ_per_m2": {"about": "It's an estimate for dilute guests spread at random, with no segregation. One part sums the energies on the 6 atomic planes of Pt nearest the fault, and is uncertain by about 1.7, from the reference alone. The other is from the fault's own stress, as each per cent changes the lattice by −0.039%, taken as alike along all axes.", "r2SCAN": -2.4, "its_parts": {"from_the_sites": -0.7, "from_the_lattice": -1.7}}, "relaxation_volume_at_the_reference_from_the_cell's_pressure_r2SCAN_ang3": -1.8, "clean_fault_r2SCAN": {"energy_mJ_per_m2": 338, "expansion_along_the_normal_ang": 0.09, "volume_for_each_site_ang3": 15.37}, "perfect_crystal_r2SCAN": {"space_group": "Fm-3m (225)", "unstrained_cell_to_which_the_indices_refer": {"a_ang": 3.942, "b_ang": 3.942, "c_ang": 3.942, "alpha": 90.0, "beta": 90.0, "gamma": 90.0}, "bulk_modulus_at_fixed_shape_and_sites_GPa": 271}, "structures_r2SCAN": {"about": "The atoms are those nearest the guest, in Å from it, with z along the fault's normal.", "cell_ang": [[8.361, -4.827, 0.0], [0.0, 9.655, 0.0], [-0.167, 1.513, 22.847]], "at_a_height_of_-1.17_ang": ["Cr 0.000 0.000 0.000", "Pt -0.154 1.515 2.278", "Pt 1.235 -0.893 2.277", "Pt -1.363 -2.382 -0.025", "Pt -2.745 0.008 -0.024", "Pt -1.373 2.378 -0.020", "Pt 1.375 -2.379 -0.023", "Pt 1.382 2.377 -0.014", "Pt 2.753 0.005 -0.015", "Pt -1.372 -0.794 -2.280", "Pt 0.006 1.592 -2.278", "Pt 1.383 -0.794 -2.279", "Pt -1.554 -0.900 2.292", "Pt 2.631 1.518 2.315", "Pt -2.794 1.619 -2.316", "Pt 0.006 -3.232 -2.317", "Pt 2.804 1.618 -2.312", "Pt -2.953 1.511 2.309", "Pt -0.166 -3.315 2.308", "Pt -0.158 -0.094 4.591", "Pt 1.232 3.931 2.311", "Pt 4.021 -0.901 2.310", "Pt -1.559 3.921 2.307", "Pt 2.618 -3.313 2.306", "Pt -4.168 -2.408 -0.027", "Pt -4.179 2.420 -0.026", "Pt 0.008 -4.832 -0.026", "Pt -2.770 -3.212 -2.320", "Pt -1.387 0.806 -4.563", "Pt -1.391 4.011 -2.318"], "at_the_reference": ["Cr 0.000 0.000 0.000", "Pt 0.000 1.584 -2.237", "Pt 1.373 0.791 2.238", "Pt 0.000 -1.588 2.236", "Pt -1.374 0.791 2.238", "Pt 1.374 -0.796 -2.238", "Pt -1.375 -0.796 -2.238", "Pt 1.377 2.384 0.002", "Pt 2.753 -0.002 0.000", "Pt -1.377 2.383 0.002", "Pt -2.754 -0.003 0.001", "Pt 1.377 -2.387 0.000", "Pt -1.377 -2.387 0.000", "Pt 2.800 1.616 -2.272", "Pt -2.800 1.616 -2.271", "Pt 0.000 3.233 2.272", "Pt 2.801 -1.619 2.272", "Pt -2.801 -1.619 2.272", "Pt 0.000 -3.236 -2.272", "Pt 0.000 1.608 4.525", "Pt 1.393 -0.807 4.524", "Pt -1.394 -0.807 4.525", "Pt 1.394 0.803 -4.528", "Pt -1.394 0.803 -4.527", "Pt 0.000 -1.611 -4.528", "Pt -1.397 4.004 -2.268", "Pt 2.771 3.210 2.269", "Pt -4.167 0.792 2.269", "Pt -2.771 3.210 2.269", "Pt 4.167 -0.795 -2.269"]}, "notes_on_the_results": {"doubts": ["r²SCAN magnetised the whole cell, though the host isn't a magnet."]}, "run_times": ["r²SCAN relaxation of the perfect crystal, in the DFT code (1 atoms): 16 s on 8 vCPUs (AMD EPYC).", "r²SCAN single points of the perfect crystal, in the DFT code (10 atoms): 279 s on 8 vCPUs (AMD EPYC).", "r²SCAN relaxations and single points along a slip, in the DFT code, 2 runs (10 atoms): 552 to 7,448 s each on 16 vCPUs (Intel Xeon, Intel Xeon 6975P-C).", "a search of a guest's sites and forms on the learned potential PET-MAD (120 atoms): 55 s on 16 vCPUs (AMD EPYC).", "r²SCAN runs of the wide cell without a guest, in the DFT code, 2 runs (120 atoms): 398 to 2,115 s each on 16 vCPUs (Intel Xeon 6975P-C).", "r²SCAN relaxation and single point of a guest at one site, in the DFT code, 5 runs (120 atoms): 176 to 186 s each on one H100.", "PBEsol search for the perfect crystal's volume, in the DFT code (1 atoms): 5 s on 8 vCPUs (AMD EPYC).", "PBEsol single points on r²SCAN's structures, in the DFT code, 3 runs (120 atoms): 40 to 42 s each on one H100.", "RPBE search for the perfect crystal's volume, in the DFT code (1 atoms): 5 s on 8 vCPUs (AMD EPYC).", "RPBE single points on r²SCAN's structures, in the DFT code, 3 runs (120 atoms): 45 to 49 s each on one H100."]}